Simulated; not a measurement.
{"property": "local vibrational modes of a defect", "host": "monoclinic HfO₂", "formula": "HfO2", "defect": "C on a site of O paired with S on a site of O", "symbol": "C_O–S_O", "charge": "+2", "space_group_of_the_host": "P2_1/c", "series": ["Local modes of C on a site of O paired with another defect, in monoclinic HfO₂", "Local modes of C_O–S_O in monoclinic HfO₂, by charge", "Local modes of C_O–S_O(+2) across hosts"], "method": "Every value is calculated by DFT, and not measured, in the plane-wave PAW program VASP 6.6.1, and is in the meta-GGA r²SCAN unless it's under another method's name. The cell has 96 sites, on the lattice of r²SCAN in our DFT code, with one mean-value k-point, a cutoff of 500 eV and the PAW files C_GW_new, Hf_sv_GW, O_GW_new and S_GW. Its charge has a uniform background, and its forces no correction for that. Each run began with a rough one in PBEsol, from neutral atoms, whose mismatch in charge can set off a BRMIX warning there. The form and spin that it starts from were the lowest at this charge in HSE06, in a search of many sites, shapes and spins in our DFT code, on an earlier build, in which this charge is stable for some Fermi levels. That leaves out states whose carrier spreads into the host's bands. Such a search misses a lower form in about 4% of cases. r²SCAN relaxed that start, and moved the light atom (C#1) by ±0.02 Å along three axes. The other force constants began as the perfect supercell's in r²SCAN, with guessed springs for new bonds. Those that a local mode needs were then calculated, by further moves along it, until at least 95% of it lay along calculated moves. That analysis is by our own code. To compare methods, the screened hybrid HSE06 and the GGAs PBEsol and RPBE were each set to relax the defect in that cell, and to move one light atom there along its stiffest axis. All keep that one lattice. Each method's own would change its values. There is no dispersion term, spin–orbit coupling, temperature or zero-point expansion of the lattice.", "lab_check": "For modes of heavier atoms, r²SCAN passed a check against 45 measured lines in semiconductors, with none in an oxide. It found no mode for one. Its harmonic values of the rest were 2.0% off on average and 9% at worst, and its changes between defects in one host were 8% off, with the right sign in 269 of the 270 that were over 3%. HSE06 was about 2% off, and PBEsol and RPBE 3 to 4% too low. Over both H and heavier atoms, 45 isotope shifts were 4.6% off. Most of the measured lines were read in abstracts, reviews and tables, and no mode in a gap of the host's bands was among them.", "known_error": "In 95 defects in oxides, nitrides and other crystals with wide gaps, a cell of about twice this size changed local modes by 0.5% on average and 2.6% at most, but for one that relaxed otherwise. A 2×2×2 k-mesh changed those of about 120 defects by 0.2% on average and 3% at most. Harder PAW files at 950 eV changed 115 defects' modes by 0.5% on average and 7% at most. Moving every atom changed three defects' by at most 0.2%. A mode near a band's edge can count as local in one cell and not in another, and one can be missed if it's weakly localised, above all in a gap, or if it lies mostly on a displaced neighbour. Under 1,000 cm⁻¹ HSE06's values, which come from its forces, are now and then rough. ", "definitions": "A local mode here lies outside the perfect crystal's phonon bands (over 1% above their top, or in a gap and 2.5% clear of them), and has at least 30% of its kinetic energy on the light atoms and their neighbours. The defect's other atoms may have modes of their own, which are given apart, and only where they were calculated and lie over 2% above the bands. The point group is that of the atoms within about 3 Å of the defect, to 0.05 Å. Modes that it makes degenerate are given as one, at their mean, since the cell's shape and its k-points can split them, and can lower the point group too. Wavenumbers are harmonic unless they're called anharmonic, and are for each element's commonest isotope. Whether a mode shows in infrared absorption or Raman scattering isn't calculated. A light atom's force constants and own wavenumbers are with every other atom held, along its three principal axes, and aren't lines of a spectrum. Its quartiles are those of the wavenumbers among which its kinetic energy along that axis is shared once all atoms move. Inside the host's bands these are rough, since they rest mostly on the perfect crystal's force constants, and are no sharp lines. A small v is a vacancy.", "notes": ["In the search this charge was stable over less than 0.15 eV of Fermi levels in HSE06, so it may not occur in equilibrium.", "In the search r²SCAN preferred a somewhat different structure, so in r²SCAN this one may be metastable.", "In its shape's description a list of an atom's neighbours stops at twelve, so more can lie within its range of lengths."], "structure_in_r²SCAN": {"shape": "One S lies between the sites, with 1 C at 1.84 Å, 4 Hf at 2.40 to 2.93 Å and 7 O at 2.59 to 3.04 Å. One C lies 0.85 Å from a 3-fold site of O, with 1 O at 1.52 Å, 1 S at 1.84 Å and 2 Hf at 2.16 to 2.31 Å. A 3-fold site of O is empty, 1.04 Å from the S and 2.38 Å from the C. Those two atoms are 1.84 Å apart.", "point_group": "C1", "atoms_Å": {"C#1": "0.000 0.000 0.000", "O#2": "0.293 0.324 -1.457", "S#3": "-0.631 1.630 0.581", "Hf#4": "1.714 1.312 0.163", "Hf#5": "-1.773 -1.407 0.439"}, "largest_force_left_eV/Å": 0.009}, "electrons_in_r²SCAN": {"net_spin_μB": 0, "least_gap_within_one_spin_at_the_k_point_eV": 2.84, "energies_of_other_net_spins_above_it_unrelaxed_eV": {"2 μB": 2.58}}, "top_of_the_host's_phonon_bands_in_r²SCAN": "820 cm⁻¹, from the force constants of a perfect cell of 144 sites. Those lack the long-range field of the longest longitudinal optical waves, which may lie higher, or in a gap. Without that field a gap among the optical bands can also close, and a mode in it then isn't listed.", "local_modes": "In r²SCAN none was found about C#1, whose motion is shared among the host's own modes, or only weakly localised.", "light_atoms_in_r²SCAN": [{"atom": "C#1", "neighbours_Å": {"O#2": 1.521, "S#3": 1.842, "Hf#4": 2.165, "Hf#5": 2.305}, "principal_axes": [{"axis": "-0.65 -0.75 0.12", "force_constant_eV/Å²": 25.6, "own_wavenumber_cm⁻¹": 762, "quartiles_cm⁻¹": [770, 810, 810]}, {"axis": "-0.69 0.52 -0.50", "force_constant_eV/Å²": 14.5, "own_wavenumber_cm⁻¹": 573, "quartiles_cm⁻¹": [440, 640, 670]}, {"axis": "-0.31 0.41 0.85", "force_constant_eV/Å²": 11.6, "own_wavenumber_cm⁻¹": 514, "quartiles_cm⁻¹": [300, 460, 650]}]}], "own_wavenumber_of_C#1_along_its_stiffest_axis": {"by_method_cm⁻¹": {"r²SCAN": 762, "HSE06": 775, "PBEsol": 748, "RPBE": 758}, "methods'_range_as_%_of_their_mean": 3.6}, "bonds_by_method_Å": {"C#1–O#2": {"r²SCAN": 1.521, "HSE06": 1.495, "PBEsol": 1.504, "RPBE": 1.529}}, "host_crystal": {"primitive_cell_Å": ["5.1136 0.0000 -0.0068", "0.0000 5.1816 0.0000", "-0.8647 0.0000 5.2237"], "supercell_matrices": {"96 sites": [[0, 0, -2], [2, 0, 1], [-1, -2, 0]]}}, "run_times": ["r²SCAN relaxation, force constants and local modes, in VASP, in the small cell (96 atoms): 2,513 s on 16 vCPUs (AMD EPYC).", "HSE06 relaxation and displacements, in VASP, in the small cell (96 atoms): 4,107 s on 32 vCPUs (AMD EPYC).", "PBEsol relaxation and displacements, in VASP, in the small cell (96 atoms): 805 s on 16 vCPUs (AMD EPYC).", "RPBE relaxation and displacements, in VASP, in the small cell (96 atoms): 1,003 s on 16 vCPUs (AMD EPYC).", "r²SCAN single point at another spin, in VASP, in the small cell (96 atoms): 114 s on 32 vCPUs (Intel Xeon)."]}